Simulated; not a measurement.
{"reaction": "CoCl2 + Al(CH3)3 → Co(CH3)Cl + Al(CH3)2Cl", "what": "Exchange of ligands in the gas: Cl on Co changes places with CH3 on the Al of Al(CH3)3.", "about": "One reaction of two uncharged molecules in the gas. The first is a precursor for atomic layer or chemical vapour deposition, a fragment of one or the product of its earlier exchanges, and the other a co-reactant, etchant, by-product or radical that it may meet. Such reactions run where doses overlap, and are only analogues of those on a surface. The reaction was listed by rule, so the same pair may react faster in another way, and its molecules may never have been made. Each is taken as a monomer, though some, such as BH3 and many of Al's, dimerise. Formulas show which atoms are joined, and no multiple bonds.", "method": {"program": "PySCF 2.15.1, in Gaussian basis sets with density fitting. Elements beyond Kr have scalar-relativistic core potentials, and lighter ones no relativity.", "search": "The learned potential OrbMol-v2 searched each molecule's shapes, conformers and spins. It sought the path from random guesses with the bonds half made, and by drawing the free molecules together, and followed each saddle down on both sides. Isomers of one complex are taken to interconvert freely.", "structures": "The lowest few forms of each molecule and the lowest path's saddles were relaxed in ωB97X-D3(BJ), in def2-TZVP with def2-SVP on C and H. So were that path's intermediates, and the reactants' complex and the deepest one where the potential binds them by over 34 kJ/mol, in one whole spin. That functional also gave the harmonic vibrations (by finite differences), the dipoles, the Mayer bond orders and the Hirshfeld charges, whose free atoms are spherical, spin-restricted Hartree–Fock ones.", "energies": "Single points on those structures in def2-TZVPD, with no counterpoise correction. ωB97M-V is the main method, and each molecule has the spin that is lowest in it. Open shells are unrestricted, and so is a singlet saddle, pair's complex or molecule with a partly filled d shell, where ωB97X-D3(BJ) finds that lower. Those states were tested for stability only in that functional, from which the others start. The d⁰ molecules of Cr, Ru and Os were tested too, unless a doubt says otherwise, but are taken as open shells only where all four functionals prefer that by 8 kJ/mol or more, since exact exchange favours it. Other singlet molecules are restricted and untested. r²SCAN has no exact exchange, and usually puts barriers too low. Spin–orbit coupling is left out, but for the levels of free O, OH and halogen atoms, which are from separate first-order PBE0 runs in our DFT code.", "CCSD(T)": "On restricted Hartree–Fock orbitals with a frozen core, in def2-TZVPP, plus MP2's change on going to def2-QZVPP. It isn't extrapolated to a complete basis. Transition metals' outer s and p shells, and the d shells of Ga to Br and In to I, are correlated in these valence bases with no counterpoise correction, which overbinds their saddles and complexes (by up to 26 kJ/mol, or 39%, in a few tests in MP2).", "thermal_terms": "Ideal gases at 1 bar, of rigid rotors with unscaled harmonic vibrations, each in one conformer. The entropy of modes under about 100 cm⁻¹ is damped by Grimme's formula. All the methods share these terms.", "rates": "Transition-state theory from the free reactants over each saddle, with Eckart's tunnelling. That is in series with their meeting, as hard spheres 5 Å across, and with the products' parting, by detailed balance with such a meeting (or for a single product, with its falling apart at kT/h). They're forward rates, in the limit of high pressure, with any complex in a steady state. An error of 10 kJ/mol changes one eightfold at 300 °C. The shared entropies' error can be tenfold too, and isn't in the spread."}, "known_errors": ["Against measurements on small molecules, ωB97M-V missed three of our five marks. Its reaction enthalpies are off by 7 kJ/mol on average (8%) in 27 cases with no transition metal, which passed, and by 20 (24%) in 14 with one, which missed. Its 16 rates of abstraction are off threefold on average, which passed. Its 12 other rates are off twentyfold, and their changes between like cases by 106%, which missed. The worst are its only two of transition metals: Ti(NMe2)4 with NH3 is ten million times too slow, for no known reason, and Fe(CO)4 with H2, which changes spin, 20,000 times too fast. Its 20 activation energies are off by 7 kJ/mol (42%), which missed. In that order CCSD(T), which lacks that Ti case, is off by 6%, 16%, elevenfold, eightfold and 21%. Four more cases have no calculated rate. Nearly all the rates are of silanes and germanes, and none is of Mo, W, Ru, Rh or Ir, nor of an exchange between centres, a silylation, an addition to an oxo or a transfer of O.", "In 47 random cases with a rate, most of them small, a separate search from other random starts gave one over ten times higher in 1 (2%), by 300,000 times, and over ten times lower in 2.", "DFT refines only the potential's lowest saddle for a stage, unless that fails. "], "molecules": {"CoCl2": {"spin": "quartet", "reacting_bonds": ["Co–Cl 2.09 Å, order 1.13"], "charges_e": ["Co +0.44"], "dipole_D": 0.0, "symmetry_number": 2}, "Al(CH3)3": {"spin": "singlet", "reacting_bonds": ["Al–C 1.96 Å, order 1.05"], "dipole_D": 0.01, "symmetry_number": 6}, "Co(CH3)Cl": {"spin": "quartet", "reacting_bonds": ["Co–C 1.96 Å, order 1.05"], "charges_e": ["Co +0.51"], "dipole_D": 2.56, "symmetry_number": 3}, "Al(CH3)2Cl": {"spin": "singlet", "reacting_bonds": ["Al–Cl 2.11 Å, order 1.14"], "charges_e": ["Al +0.58"], "dipole_D": 2.18, "symmetry_number": 2}}, "reaction_enthalpy_at_298_K_kJ_mol": {"ωB97M-V": -5.2, "PW6B95-D3(BJ)": -7.3, "PBE0-D3(BJ)": -10.9, "r²SCAN-D4": -3.4, "CCSD(T)": -10.2, "range": "7.5 kJ/mol, of values near zero", "signs": "agree"}, "of_which_zero_point_kJ_mol": -0.2, "reaction_entropy_at_298_K_J_mol_K": 14.3, "ωB97M-V_reaction_free_energy_at_1_bar_kJ_mol": {"100 °C": -11.0, "200 °C": -12.9, "300 °C": -14.9, "400 °C": -16.9}, "paths": [{"whole_spin": "quartet", "tries": 64, "path": "The lowest found. A lower one may exist.", "stages": [{"no_barrier": "On the potential the free reactants can fall together into an intermediate with both the old and the new bonds with no barrier. ωB97X-D3(BJ) single points at 19 places on that approach, from +3 to -160 kJ/mol over those molecules in their lowest spins, show none over 4 kJ/mol, though one between two of them wouldn't show, and that functional and basis tend to bind more than ωB97M-V does."}, {"no_barrier": "On the potential the free products can fall together into an intermediate with both the old and the new bonds with no barrier. ωB97X-D3(BJ) single points at 22 places on that approach, from +2 to -138 kJ/mol over those molecules in their lowest spins, show none over 4 kJ/mol, though one between two of them wouldn't show, and that functional and basis tend to bind more than ωB97M-V does."}], "lowest_complexes_found": [{"what": "the products' complex", "enthalpy_over_the_free_reactants_at_298_K_kJ_mol": {"ωB97M-V": -148.4, "PW6B95-D3(BJ)": -153.3, "PBE0-D3(BJ)": -155.6, "r²SCAN-D4": -157.4, "range": "9.0 kJ/mol, 6% of their mean size", "signs": "agree"}, "entropy_at_298_K_J_mol_K": -146.2, "parting": ["Co–Cl 2.32 Å, order 0.55", "Al–C 4.95 Å, order 0.00"], "forming": ["Co–C 1.95 Å, order 1.09", "Al–Cl 2.30 Å, order 0.60"], "other_bonds_between_the_two": ["Cl–Al 2.30 Å, order 0.60"], "charge_on_the_first_reactants_atoms_e": 0.13, "spin_on_them": 2.84}, {"what": "an intermediate with both the old and the new bonds", "enthalpy_over_the_free_reactants_at_298_K_kJ_mol": {"ωB97M-V": -123.4, "PW6B95-D3(BJ)": -136.4, "PBE0-D3(BJ)": -133.4, "r²SCAN-D4": -135.5, "range": "13.0 kJ/mol, 10% of their mean size", "signs": "agree"}, "entropy_at_298_K_J_mol_K": -166.3, "parting": ["Co–Cl 2.39 Å, order 0.49", "Al–C 2.04 Å, order 0.75"], "forming": ["Co–C 2.29 Å, order 0.40", "Al–Cl 2.27 Å, order 0.68"], "other_bonds_between_the_two": ["Co–Al 2.43 Å, order 0.23", "Co–C 2.29 Å, order 0.39"], "charge_on_the_first_reactants_atoms_e": -0.11, "spin_on_them": 2.82}]}], "rates": {"no_saddle": "The methods enter only by the reaction's free energy, so their agreement says nothing of the rate's error.", "°C": [100, 200, 300, 400], "log10_rate_constant_cm3_per_molecule_and_s": {"ωB97M-V": [-9.5, -9.5, -9.4, -9.4], "PW6B95-D3(BJ)": [-9.5, -9.4, -9.4, -9.4], "PBE0-D3(BJ)": [-9.5, -9.4, -9.4, -9.4], "r²SCAN-D4": [-9.5, -9.5, -9.4, -9.4], "CCSD(T)": [-9.5, -9.4, -9.4, -9.4], "range": [0.0, 0.1, 0.0, 0.0]}, "ωB97M-V_log10_chance_per_collision": [0.0, 0.0, 0.0, 0.0], "ωB97M-V_limited_at_300_°C_by": "the reactants' meeting, so this is only a ceiling, and the need to line up can make the real rate far lower"}, "doubts": ["Some of these results are doubtful; see the notes after them."], "notes_on_the_results": {"doubts": ["At 100 °C and 1 bar a complex's free energy in ωB97M-V is 83 kJ/mol under both the free reactants' and the products'. So once collisions have cooled it the pair can be held there, and the products may come far more slowly than this rate, which counts only free reactants."]}, "run_times": ["search over shapes, conformers and spins, with the learned potential OrbMol-v2, 4 runs (3 to 13 atoms): 10 to 28 s each on 4 vCPUs (AMD EPYC, Intel Xeon).", "ωB97X-D3(BJ) relaxations and vibrations, and single points in four functionals, in PySCF, 2 runs (3 to 6 atoms): 455 to 1,022 s each on 16 vCPUs (AMD EPYC).", "ωB97X-D3(BJ) relaxations and vibrations, and single points in four functionals, in PySCF, 2 runs (10 to 13 atoms): 141 to 320 s each on 4 vCPUs (AMD EPYC).", "search for a reaction's path, with the learned potential OrbMol-v2 (16 atoms): 340 s on 16 vCPUs (AMD EPYC).", "ωB97X-D3(BJ) single points along a path, in PySCF, 2 runs (16 atoms): 2,846 to 3,122 s each on 8 vCPUs (AMD EPYC).", "ωB97X-D3(BJ) relaxation of a complex, its vibrations, and single points in four functionals, in PySCF, 2 runs (16 atoms): 2,742 to 2,791 s each on 8 vCPUs (AMD EPYC, Intel Xeon).", "CCSD(T) in a triple-zeta basis, and MP2 in that and a quadruple-zeta one, in PySCF, 4 runs (3 to 13 atoms): 167 to 554 s each on 8 vCPUs (AMD EPYC)."]}